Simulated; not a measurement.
{"material": "Fm-3m LaTe(100) on Fm-3m GeTe(100)", "family": "metals on semiconductors and insulators", "design": {"substrate": "GeTe Fm-3m", "film": "LaTe", "fit": 1}, "method": "One abrupt interface between two stoichiometric slabs in vacuum, at 0 K, with the film strained to the substrate. Indices are on the axes of each space group's standard setting. Each crystal was relaxed beforehand in r²SCAN+rVV10 in VASP. The learned potential PET-MAD ranked its faces and endings, and with D3 chose the arrangement, and but for magnetic metals and some other magnets set the film's thinning and inner displacements and each slab's far face, which DFT holds as they are. r²SCAN+rVV10 in our DFT code (PAW, 480 eV, dipole correction) relaxed up to 6 Å on each side of the interface, and the same atoms of each slab alone, for up to three pairs of endings. The values are those of the pair with the highest work of separation less the cost of its two cuts, which is the potential's less what the bare slabs gain in DFT. Band edges are those of the unstrained bulk crystals in HSE06, plus any spin–orbit shift from r²SCAN in VASP, lined up by the atoms' potentials in each slab's middle, and followed to the interface along any field there.", "check_against_measurements": {"summary": "The barriers were compared with published measurements on 249 pairs, whatever face was measured and with a pair's two barriers related by its measured gap, and were 0.45 eV off for electrons and 0.53 for holes (root mean square), with the largest misses on wide gaps. Their differences between two substrates under one metal beat predicting none, though for electrons only narrowly without the gaps of over 5 eV, but those between two metals on one substrate didn't: they were 0.44 eV off against 0.38, though 70% of those measured at 0.2 eV or more had the right sign. The works were compared with those of 62 pairs, mostly from liquid drops on ceramics or glass and then raised by 28% (the median by which the solid metals' calculated surface energies exceed their liquids' measured surface tensions), and were 0.76 J/m² too high on average, most of all on nitrides, SiC and diamond, and their differences were worse than predicting none (1.04 against 0.54 J/m²). The dipole is unchecked. Where two metals' barriers were calculated to differ by 0.65 eV or more, the measured difference was typically a third of that, so a ranking of metals is the calculation's, and may not hold in real contacts. The 25 electron barriers that were calculated at 0.6 eV or less, with 1.5 eV or more for holes, were 0.5 eV too low on average. About a fifth of the library was added after this comparison: most of its magnets, ordered alloys and semimetals, every crystal of over 24 atoms, and those with Pr, Nd or a noble gas. Eleven electron barriers with those metals, seven of them Cr's, were then 0.77 eV off, or 0.43 without Cr on BN, which was 2.2 eV too low. Three more were stopped unfinished.", "properties": {"electron barrier": {"bar": "missed, with an error in a change of substrate of 0.63 eV, against a bar of 0.40 and 1.31 for predicting no change", "least_change_taken_as_resolved": "0.65 eV"}, "hole barrier": {"bar": "missed, with an error in a change of substrate of 0.80 eV, against a bar of 0.40 and 1.71 for predicting no change", "least_change_taken_as_resolved": "0.8 eV"}}, "failed": {"a barrier's change between two metals on one substrate": "an error of 0.44 eV, against a bar of 0.40 and 0.38 for predicting no change", "work of separation": "an error in a change of 1.04 J/m², against a bar of 0.45 and 0.54 for predicting no change"}}, "known_limit": "Against measurements of liquid metals on crystals with a gap, this method's works of separation did worse than predicting no change. They are those of ideal, clean faces, and can be many times the measured ones, above all on diamond, SiC and nitrides. Our DFT code often warns that a k-mesh, which is shifted off Γ, lacks the crystal's symmetry. For 107 bulk crystals with that warning, the HSE06 gaps were within 0.1 eV of VASP's. Its effect on the slabs is untested.", "warnings": ["Spin–orbit coupling may close or invert GeTe's gap, which these edges don't allow for, so they may be out by a few tenths of an eV.", "Nothing tests how far the two crystals would react in time, or whether this interface could be grown. Other faces, endings or oxygen contents can give very different values."], "caution": "Some of these results are doubtful; see the notes after them.", "substrate": {"formula": "GeTe", "space_group": "Fm-3m", "lattice_lengths_A": [5.945, 5.945, 5.945], "face": "(100)", "cells_in_the_ending": 1, "outer_planes_before_relaxing": "GeTe, GeTe at 3.0 Å", "on_the_relaxed_bare_face": "each element's outermost atom lies at a depth of 0.0 Å for Te and 0.2 Å for Ge", "hse06_gap_eV": 0.28, "r2scan_rvv10_gap_without_spin_orbit_coupling_eV": 0.12, "spin_orbit_coupling_included": true, "bare_ionisation_energy_eV": 4.31, "bare_electron_affinity_eV": 4.03}, "film": {"formula": "LaTe", "space_group": "Fm-3m", "lattice_lengths_A": [6.466, 6.466, 6.466], "face": "(100)", "cells_in_the_ending": 1, "outer_planes_before_relaxing": "LaTe, LaTe at 3.2 Å", "on_the_relaxed_bare_face": "each element's outermost atom lies at a depth of 0.0 Å for Te and 0.4 Å for La", "note": "The lattice lengths are the unstrained crystal's, and the bare levels the strained film's.", "bare_work_function_eV": 2.74}, "fit": "4 cells of LaTe(100) on 5 of GeTe(100), with [01-1] along [01-3], in 88.3 Å² and 112 atoms; the film is strained by +2.8% and +2.8% in the plane and −0.6% along its normal", "values": {"electron_barrier_eV": -0.02, "hole_barrier_eV": 0.3, "work_of_separation_J_per_m2": 0.84, "shortest_distance_across_A": 3.12, "interface_dipole_eV": -1.27}, "standard_errors": {"electron_barrier_eV": 0.2, "hole_barrier_eV": 0.2, "interface_dipole_eV": 0.2}, "definitions": {"electron_barrier_eV": "The substrate's conduction edge less the Fermi level.", "hole_barrier_eV": "The Fermi level less the substrate's valence edge.", "work_of_separation_J_per_m2": "The energy to part the interface into two relaxed slabs, with the film still strained.", "shortest_distance_across_A": "The shortest distance between an atom of the substrate and one of the film.", "interface_dipole_eV": "How far joining raises the film's levels against the substrate's, from where a common vacuum level puts them.", "standard_errors": "Rough allowances for tied endings, a field in a slab, charge in r²SCAN's bands or a semimetal's gap on the k-mesh. They aren't statistical, and leave out the method's own error."}, "search": ["the learned potential PET-MAD, with D3's dispersion, relaxed 32 placings, and has a work of separation of 1.02 J/m² for this one", "GeTe ends, before relaxing and in one cell of its face, in GeTe, GeTe at 3.0 Å", "LaTe ends, before relaxing and in one cell of its face, in LaTe, LaTe at 3.2 Å"], "other_endings": [], "bonding": "shortest distance across 3.12 Å (La–Ge, the film's atom first); contacts within 1.17 times their covalent radii and 0.7 Å of both atoms' shortest: La–Ge 4.5 per nm² at 3.12–3.49 Å, La–Te 7.9 per nm² at 3.24–3.81 Å", "structure": {"cell_A": [[4.204, 8.407, 0.0], [-8.407, 4.204, 0.0], [0.0, 0.0, 48.0]], "symbols": "Ge Te Ge Te Ge Te Ge Te Ge Te Ge Te Ge Te Ge Te Ge Te Ge Te Ge Te Ge Te Ge Te Ge Te Ge Te Ge Te Ge Te Ge Te Ge Te Ge Te Ge Te Ge Te Ge Te Ge Te Ge Te Ge Te Ge Te Ge Te Ge Te Ge Te Ge Te Ge Te Ge Te Ge Te Ge Te Ge Te Ge Te Ge Te Ge Te Ge Te La Te La Te La Te La Te La Te La Te La Te La Te La Te La Te La Te La Te La Te La Te La Te La Te", "substrate_atoms": 80, "positions_from_the_learned_potential_A": [[-2.1, 6.47, 7.27], [-4.2, 4.08, 7.1], [-4.21, 4.3, 9.93], [-2.1, 6.2, 10.05], [-2.1, 6.31, 13.07], [-4.2, 4.2, 13.07], [-4.2, 4.2, 16.05], [-2.1, 6.31, 16.05], [-2.1, 6.31, 19.02], [-4.2, 4.2, 19.02], [-4.2, 4.2, 21.99], [-2.1, 6.31, 21.99], [-2.09, 6.28, 24.83], [-4.19, 4.28, 25.04], [-4.24, 4.33, 27.82], [-2.08, 6.4, 27.96], [-2.1, 10.68, 7.27], [-4.2, 8.29, 7.1], [-4.21, 8.5, 9.93], [-2.1, 10.41, 10.05], [-2.1, 10.51, 13.07], [-4.2, 8.41, 13.07], [-4.2, 8.41, 16.05], [-2.1, 10.51, 16.05], [-2.1, 10.51, 19.02], [-4.2, 8.41, 19.02], [-4.2, 8.41, 21.99], [-2.1, 10.51, 21.99], [-2.09, 10.5, 24.9], [-4.18, 8.47, 25.11], [-3.97, 8.5, 27.88], [-2.08, 10.72, 27.97], [-6.3, 6.47, 7.27], [-4.2, 12.49, 7.1], [-0.0, 0.09, 9.93], [-6.3, 6.2, 10.05], [-6.31, 6.31, 13.07], [0.0, 0.0, 13.07], [0.0, 0.0, 16.05], [-6.31, 6.31, 16.05], [-6.31, 6.31, 19.02], [0.0, 0.0, 19.02], [0.0, 0.0, 21.99], [-6.31, 6.31, 21.99], [-6.33, 6.29, 24.88], [-0.0, 0.07, 25.0], [3.97, 8.44, 27.69], [-6.37, 6.31, 28.01], [2.1, 6.47, 7.27], [0.0, 4.08, 7.1], [-0.0, 4.3, 9.93], [2.1, 6.2, 10.05], [2.1, 6.31, 13.07], [0.0, 4.2, 13.07], [0.0, 4.2, 16.05], [2.1, 6.31, 16.05], [2.1, 6.31, 19.02], [0.0, 4.2, 19.02], [0.0, 4.2, 21.99], [2.1, 6.31, 21.99], [2.09, 6.24, 24.92], [0.02, 4.26, 25.04], [-0.02, 4.17, 27.86], [2.11, 6.36, 27.79], [-2.1, 2.27, 7.27], [0.0, 8.29, 7.1], [-0.0, 8.5, 9.93], [-2.1, 2.0, 10.05], [-2.1, 2.1, 13.07], [0.0, 8.41, 13.07], [0.0, 8.41, 16.05], [-2.1, 2.1, 16.05], [-2.1, 2.1, 19.02], [0.0, 8.41, 19.02], [0.0, 8.41, 21.99], [-2.1, 2.1, 21.99], [-2.16, 2.09, 24.87], [0.01, 8.48, 25.11], [0.04, 8.32, 27.93], [-2.05, 2.18, 27.79], [-0.58, 3.14, 40.53], [-3.73, 2.09, 40.9], [-3.73, 2.11, 37.6], [-0.58, 3.16, 37.47], [-0.59, 3.15, 34.37], [-3.74, 2.1, 34.21], [-3.91, 2.06, 30.36], [-0.61, 3.15, 31.19], [1.52, 7.34, 40.53], [-1.63, 6.29, 40.9], [-1.63, 6.31, 37.6], [1.52, 7.36, 37.47], [1.54, 7.36, 34.37], [-1.61, 6.3, 34.34], [-1.56, 6.31, 31.12], [1.55, 7.45, 31.22], [-4.78, 5.24, 40.53], [-7.93, 4.19, 40.9], [-7.94, 4.21, 37.6], [-4.78, 5.26, 37.47], [-4.76, 5.26, 34.38], [-7.91, 4.21, 34.18], [-7.69, 4.24, 30.52], [-4.66, 5.26, 31.2], [-2.68, 9.44, 40.53], [-5.83, 8.39, 40.9], [-5.84, 8.41, 37.6], [-2.68, 9.46, 37.47], [-2.69, 9.45, 34.39], [-5.85, 8.4, 34.2], [-5.94, 8.46, 30.37], [-2.8, 9.36, 31.25]], "relaxed_positions_A": [[-2.1, 6.47, 7.27], [-4.2, 4.08, 7.1], [-4.21, 4.3, 9.93], [-2.1, 6.2, 10.05], [-2.1, 6.31, 13.07], [-4.2, 4.2, 13.07], [-4.2, 4.2, 16.05], [-2.1, 6.31, 16.05], [-2.1, 6.31, 19.02], [-4.2, 4.2, 19.02], [-4.2, 4.2, 21.99], [-2.1, 6.31, 21.99], [-2.06, 6.21, 24.91], [-4.2, 4.23, 25.0], [-4.2, 4.11, 27.78], [-2.1, 6.39, 27.98], [-2.1, 10.68, 7.27], [-4.2, 8.29, 7.1], [-4.21, 8.5, 9.93], [-2.1, 10.41, 10.05], [-2.1, 10.51, 13.07], [-4.2, 8.41, 13.07], [-4.2, 8.41, 16.05], [-2.1, 10.51, 16.05], [-2.1, 10.51, 19.02], [-4.2, 8.41, 19.02], [-4.2, 8.41, 21.99], [-2.1, 10.51, 21.99], [-2.07, 10.39, 24.94], [-4.19, 8.44, 25.14], [-4.0, 8.35, 27.94], [-2.03, 10.66, 28.06], [-6.3, 6.47, 7.27], [-4.2, 12.49, 7.1], [-0.0, 0.09, 9.93], [-6.3, 6.2, 10.05], [-6.31, 6.31, 13.07], [0.0, 0.0, 13.07], [0.0, 0.0, 16.05], [-6.31, 6.31, 16.05], [-6.31, 6.31, 19.02], [0.0, 0.0, 19.02], [0.0, 0.0, 21.99], [-6.31, 6.31, 21.99], [-6.35, 6.15, 24.92], [-0.01, -0.0, 24.98], [3.92, 8.2, 28.04], [-6.35, 6.33, 28.14], [2.1, 6.47, 7.27], [0.0, 4.08, 7.1], [-0.0, 4.3, 9.93], [2.1, 6.2, 10.05], [2.1, 6.31, 13.07], [0.0, 4.2, 13.07], [0.0, 4.2, 16.05], [2.1, 6.31, 16.05], [2.1, 6.31, 19.02], [0.0, 4.2, 19.02], [0.0, 4.2, 21.99], [2.1, 6.31, 21.99], [2.05, 6.18, 25.08], [-0.01, 4.19, 25.04], [-0.06, 3.93, 27.87], [1.98, 6.28, 27.96], [-2.1, 2.27, 7.27], [0.0, 8.29, 7.1], [-0.0, 8.5, 9.93], [-2.1, 2.0, 10.05], [-2.1, 2.1, 13.07], [0.0, 8.41, 13.07], [0.0, 8.41, 16.05], [-2.1, 2.1, 16.05], [-2.1, 2.1, 19.02], [0.0, 8.41, 19.02], [0.0, 8.41, 21.99], [-2.1, 2.1, 21.99], [-2.13, 1.9, 24.89], [-0.01, 8.41, 24.9], [-0.1, 8.23, 28.33], [-2.14, 2.04, 27.89], [-0.31, 3.07, 40.65], [-3.46, 2.02, 41.02], [-3.46, 2.03, 37.72], [-0.31, 3.09, 37.59], [-0.29, 3.09, 34.45], [-3.44, 2.03, 34.28], [-3.64, 1.83, 30.82], [-0.35, 3.1, 31.26], [1.79, 7.27, 40.65], [-1.35, 6.22, 41.02], [-1.36, 6.24, 37.72], [1.8, 7.29, 37.59], [1.82, 7.29, 34.49], [-1.34, 6.23, 34.38], [-1.17, 6.36, 31.08], [1.99, 7.32, 31.39], [-4.51, 5.17, 40.65], [-7.66, 4.12, 41.02], [-7.66, 4.14, 37.72], [-4.51, 5.19, 37.59], [-4.49, 5.17, 34.44], [-7.64, 4.14, 34.32], [-7.46, 4.2, 30.89], [-4.32, 5.14, 31.25], [-2.41, 9.37, 40.65], [-5.56, 8.32, 41.02], [-5.56, 8.34, 37.72], [-2.41, 9.39, 37.59], [-2.4, 9.39, 34.49], [-5.55, 8.33, 34.27], [-5.63, 8.36, 30.72], [-2.56, 9.33, 31.37]], "largest_force_eV_per_A": 0.063}, "notes_on_the_results": {"warnings": ["The Fermi level has reached r²SCAN's own conduction band, whose carriers hold it back, so the barriers are less sure. The edges are read just behind the relaxed atoms.", "A negative barrier's size isn't reliable, since the edges were corrected after the charge had settled, and the k-mesh misses the band's extremum. It means that there is little or no barrier, and that the other is about the gap."]}, "run_times": ["structure search with the learned potential PET-MAD and D3 (112 atoms): 155 s on 16 vCPUs (AMD EPYC).", "r²SCAN+rVV10 potentials and edges of a bulk crystal in our DFT code (2 atoms): 3 s on 16 vCPUs (AMD EPYC).", "HSE06 band edges of a bulk crystal in our DFT code (2 atoms): 5 s on 16 vCPUs (AMD EPYC).", "r²SCAN+rVV10 relaxation of a slab in our DFT code, 3 runs (32 to 112 atoms): 90 to 1,752 s each on 16 vCPUs (Intel Xeon).", "r²SCAN+rVV10 single point of a slab in our DFT code, 3 runs (32 to 112 atoms): 66 to 451 s each on 16 vCPUs (Intel Xeon)."]}